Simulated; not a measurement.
{"material": "Fd-3m LaMg₂(111) on P-31m InSiTe₃(0001)", "family": "metals on semiconductors and insulators", "design": {"substrate": "InSiTe3", "film": "LaMg2", "fit": 1}, "method": "One abrupt interface between two stoichiometric slabs in vacuum, at 0 K, with the film strained to the substrate. Indices are on the axes of each space group's standard setting. Each crystal was relaxed beforehand in r²SCAN+rVV10 in VASP. The learned potential PET-MAD ranked its faces and endings, and with D3 chose the arrangement, and but for magnetic metals and some other magnets set the film's thinning and inner displacements and each slab's far face, which DFT holds as they are. r²SCAN+rVV10 in our DFT code (PAW, 480 eV, dipole correction) relaxed up to 6 Å on each side of the interface, and the same atoms of each slab alone, for up to three pairs of endings. The values are those of the pair with the highest work of separation less the cost of its two cuts, which is the potential's less what the bare slabs gain in DFT. Band edges are those of the unstrained bulk crystals in HSE06, plus any spin–orbit shift from r²SCAN in VASP, lined up by the atoms' potentials in each slab's middle, and followed to the interface along any field there.", "check_against_measurements": {"summary": "The barriers were compared with published measurements on 249 pairs, whatever face was measured and with a pair's two barriers related by its measured gap, and were 0.45 eV off for electrons and 0.53 for holes (root mean square), with the largest misses on wide gaps. Their differences between two substrates under one metal beat predicting none, though for electrons only narrowly without the gaps of over 5 eV, but those between two metals on one substrate didn't: they were 0.44 eV off against 0.38, though 70% of those measured at 0.2 eV or more had the right sign. The works were compared with those of 62 pairs, mostly from liquid drops on ceramics or glass and then raised by 28% (the median by which the solid metals' calculated surface energies exceed their liquids' measured surface tensions), and were 0.76 J/m² too high on average, most of all on nitrides, SiC and diamond, and their differences were worse than predicting none (1.04 against 0.54 J/m²). The dipole is unchecked. Where two metals' barriers were calculated to differ by 0.65 eV or more, the measured difference was typically a third of that, so a ranking of metals is the calculation's, and may not hold in real contacts. The 25 electron barriers that were calculated at 0.6 eV or less, with 1.5 eV or more for holes, were 0.5 eV too low on average. About a fifth of the library was added after this comparison: most of its magnets, ordered alloys and semimetals, every crystal of over 24 atoms, and those with Pr, Nd or a noble gas. Eleven electron barriers with those metals, seven of them Cr's, were then 0.77 eV off, or 0.43 without Cr on BN, which was 2.2 eV too low. Three more were stopped unfinished.", "properties": {"electron barrier": {"bar": "missed, with an error in a change of substrate of 0.63 eV, against a bar of 0.40 and 1.31 for predicting no change", "least_change_taken_as_resolved": "0.65 eV"}, "hole barrier": {"bar": "missed, with an error in a change of substrate of 0.80 eV, against a bar of 0.40 and 1.71 for predicting no change", "least_change_taken_as_resolved": "0.8 eV"}}, "failed": {"a barrier's change between two metals on one substrate": "an error of 0.44 eV, against a bar of 0.40 and 0.38 for predicting no change", "work of separation": "an error in a change of 1.04 J/m², against a bar of 0.45 and 0.54 for predicting no change"}}, "known_limit": "Against measurements of liquid metals on crystals with a gap, this method's works of separation did worse than predicting no change. They are those of ideal, clean faces, and can be many times the measured ones, above all on diamond, SiC and nitrides.", "warnings": ["Nothing tests how far the two crystals would react in time, or whether this interface could be grown. Other faces, endings or oxygen contents can give very different values."], "caution": "Some of these results are doubtful; see the notes after them.", "substrate": {"formula": "InSiTe3", "space_group": "P-31m", "lattice_lengths_A": [7.08, 7.08, 7.206], "face": "(0001)", "cells_in_the_ending": 1, "outer_planes_before_relaxing": "Te₃, Si at 0.7 Å, In₂ at 1.9 Å", "on_the_relaxed_bare_face": "each element's outermost atom lies at a depth of 0.0 Å for Te, 0.7 Å for Si and 1.9 Å for In", "hse06_gap_eV": 0.87, "r2scan_rvv10_gap_without_spin_orbit_coupling_eV": 0.67, "spin_orbit_coupling_included": true, "bare_ionisation_energy_eV": 5.44, "bare_electron_affinity_eV": 4.57}, "film": {"formula": "LaMg2", "space_group": "Fd-3m", "lattice_lengths_A": [8.759, 8.759, 8.759], "face": "(111)", "cells_in_the_ending": 1, "outer_planes_before_relaxing": "La, Mg at 0.6 Å, La at 1.3 Å", "on_the_relaxed_bare_face": "each element's outermost atom lies at a depth of 0.0 Å for La and 0.4 Å for Mg", "note": "The lattice lengths are the unstrained crystal's, and the bare levels the strained film's.", "bare_work_function_eV": 3.11}, "fit": "4 cells of LaMg₂(111) on 3 of InSiTe₃(0001), with [01-1] along [1-100], in 130.2 Å² and 192 atoms; the film is strained by −1.0% and −1.0% in the plane and +0.8% along its normal", "values": {"electron_barrier_eV": 0.01, "hole_barrier_eV": 0.86, "work_of_separation_J_per_m2": 1.81, "shortest_distance_across_A": 2.73, "interface_dipole_eV": -1.47}, "standard_errors": {"electron_barrier_eV": 0.2, "hole_barrier_eV": 0.2, "interface_dipole_eV": 0.2}, "definitions": {"electron_barrier_eV": "The substrate's conduction edge less the Fermi level.", "hole_barrier_eV": "The Fermi level less the substrate's valence edge.", "work_of_separation_J_per_m2": "The energy to part the interface into two relaxed slabs, with the film still strained.", "shortest_distance_across_A": "The shortest distance between an atom of the substrate and one of the film.", "interface_dipole_eV": "How far joining raises the film's levels against the substrate's, from where a common vacuum level puts them.", "standard_errors": "Rough allowances for tied endings, a field in a slab, charge in r²SCAN's bands or a semimetal's gap on the k-mesh. They aren't statistical, and leave out the method's own error."}, "search": ["the learned potential PET-MAD, with D3's dispersion, relaxed 32 placings of 2 pairs of endings, and has a work of separation of 1.83 J/m² for this one", "InSiTe₃ ends, before relaxing and in one cell of its face, in Te₃, Si at 0.7 Å, In₂ at 1.9 Å", "LaMg₂ ends, before relaxing and in one cell of its face, in La, Mg at 0.6 Å, La at 1.3 Å"], "other_endings": ["in the same DFT with LaMg₂ ending in Mg₃, La at 1.9 Å, Mg at 2.5 Å, which ranks 0.83 J/m² behind: electron barrier 0.24 eV, hole barrier 0.63 eV, dipole −0.95 eV and work of separation 0.96 J/m², with a bare work function of 3.86 eV for LaMg₂ and Mg–Te nearest across (its joined cell's furthest atom, of Te, moved 1.54 Å; less sure, for a rearranged joined cell)"], "bonding": "shortest distance across 2.73 Å (Mg–Te, the film's atom first); contacts within 1.17 times their covalent radii and 0.7 Å of both atoms' shortest: Mg–Te 4.6 per nm² at 2.73–3.08 Å, Mg–Si 0.8 per nm² at 2.87 Å, La–Si 3.1 per nm² at 3.04–3.42 Å, La–Te 19.2 per nm² at 3.06–3.54 Å, La–In 1.5 per nm² at 3.26–3.63 Å", "structure": {"cell_A": [[0.0, 12.263, 0.0], [-10.62, -6.131, 0.0], [0.0, 0.0, 56.0]], "symbols": "Te Te Te Si In In Si Te Te Te Te Te Te Si In In Si Te Te Te Te Te Te Si In In Si Te Te Te Te Te Te Si In In Si Te Te Te Te Te Te Si In In Si Te Te Te Te Te Te Si In In Si Te Te Te Te Te Te Si In In Si Te Te Te Te Te Te Si In In Si Te Te Te Te Te Te Si In In Si Te Te Te Te Te Te Si In In Si Te Te Te Te Te Te Si In In Si Te Te Te Te Te Te Si In In Si Te Te Te Mg Mg Mg La Mg La Mg Mg Mg La Mg La Mg Mg Mg La Mg La Mg Mg Mg La Mg La Mg Mg Mg La Mg La Mg Mg Mg La Mg La Mg Mg Mg La Mg La Mg Mg Mg La Mg La Mg Mg Mg La Mg La Mg Mg Mg La Mg La Mg Mg Mg La Mg La Mg Mg Mg La Mg La", "substrate_atoms": 120, "positions_from_the_learned_potential_A": [[-9.42, 4.05, 7.27], [-5.88, 2.07, 7.27], [-5.94, 6.13, 7.27], [-7.08, -0.01, 8.01], [-7.08, 4.09, 9.16], [-3.54, 2.05, 9.16], [-7.08, 0.0, 10.31], [-8.28, 2.08, 11.05], [-4.74, 4.05, 11.05], [-8.22, 6.13, 11.05], [-9.42, 4.05, 14.46], [-5.88, 2.08, 14.46], [-5.94, 6.13, 14.46], [-7.08, 0.0, 15.2], [-7.08, 4.09, 16.36], [-3.54, 2.04, 16.36], [-7.08, 0.0, 17.51], [-8.28, 2.08, 18.26], [-4.74, 4.05, 18.26], [-8.22, 6.13, 18.26], [-9.42, 4.05, 21.67], [-5.88, 2.08, 21.67], [-5.94, 6.13, 21.67], [-7.08, 0.0, 22.41], [-7.08, 4.09, 23.56], [-3.54, 2.04, 23.56], [-7.08, 0.0, 24.72], [-8.28, 2.08, 25.46], [-4.74, 4.05, 25.46], [-8.22, 6.13, 25.46], [-9.36, 4.07, 28.4], [-6.29, 1.47, 29.67], [-5.71, 5.95, 28.83], [-6.87, -0.35, 31.41], [-7.28, 4.13, 30.62], [-3.47, 2.02, 30.06], [-6.53, -0.37, 33.86], [-7.61, 2.12, 33.91], [-4.4, 3.82, 32.1], [-6.67, 5.51, 34.27], [-2.34, 4.05, 7.27], [-9.42, -4.06, 7.27], [-9.48, -0.01, 7.27], [-0.0, 12.26, 8.01], [-10.62, -2.04, 9.16], [-7.08, -4.09, 9.16], [-10.62, 6.13, 10.31], [-1.2, 2.08, 11.05], [-8.28, -2.08, 11.05], [-1.14, 6.13, 11.05], [-2.34, 4.05, 14.46], [-9.42, -4.05, 14.46], [-9.48, -0.0, 14.46], [0.0, 0.0, 15.2], [-10.62, -2.04, 16.36], [-7.08, -4.09, 16.36], [0.0, 0.0, 17.51], [-1.2, 2.08, 18.26], [-8.28, -2.08, 18.26], [-1.14, 6.13, 18.26], [-2.34, 4.05, 21.67], [-9.42, -4.05, 21.67], [-9.48, -0.0, 21.67], [0.0, 0.0, 22.41], [-10.62, -2.04, 23.56], [-7.08, -4.09, 23.56], [0.0, 0.0, 24.72], [-1.2, 2.08, 25.46], [-8.28, -2.08, 25.46], [-1.14, 6.13, 25.46], [-2.24, 4.14, 28.5], [-9.36, -4.12, 28.54], [-9.36, -0.11, 30.82], [-10.15, 6.05, 29.8], [-0.17, 3.62, 30.46], [-7.26, 7.67, 30.62], [-8.84, 5.93, 31.86], [-0.99, 1.86, 32.51], [-6.32, -3.28, 33.84], [-10.01, -1.62, 34.57], [-5.88, -2.08, 7.27], [-2.34, 8.2, 7.27], [-2.4, -0.01, 7.27], [-3.54, 6.13, 8.01], [-3.54, 10.22, 9.16], [-10.62, 2.05, 9.16], [-3.54, 6.13, 10.31], [-4.74, 8.21, 11.05], [-1.2, 10.19, 11.05], [-4.68, -0.0, 11.05], [-5.88, -2.08, 14.46], [-2.34, 8.21, 14.46], [-2.4, -0.0, 14.46], [-3.54, 6.13, 15.2], [-3.54, 10.22, 16.36], [-10.62, 2.04, 16.36], [-3.54, 6.13, 17.51], [-4.74, 8.21, 18.26], [-1.2, 10.19, 18.26], [-4.68, -0.0, 18.26], [-5.88, -2.08, 21.67], [-2.34, 8.21, 21.67], [-2.4, -0.0, 21.67], [-3.54, 6.13, 22.41], [-3.54, 10.22, 23.56], [-10.62, 2.04, 23.56], [-3.54, 6.13, 24.72], [-4.74, 8.21, 25.46], [-1.2, 10.19, 25.46], [-4.68, -0.0, 25.46], [-5.87, -2.16, 29.97], [-2.44, 8.24, 28.83], [-2.11, -0.33, 29.32], [-3.34, 6.12, 29.73], [-3.19, 9.95, 31.45], [-0.15, 8.86, 30.53], [-2.49, 5.53, 31.83], [-3.19, 6.91, 34.08], [-0.33, 10.62, 34.51], [-3.95, 0.61, 33.98], [-9.18, 3.94, 48.73], [-1.21, 8.55, 48.73], [-6.52, 2.4, 48.73], [-9.18, 0.88, 46.91], [-0.32, 10.08, 46.26], [-7.4, 3.95, 45.71], [-2.09, 10.09, 43.77], [-10.06, 5.48, 43.77], [-10.06, 2.42, 43.77], [-7.4, 3.96, 41.85], [-9.17, 0.89, 41.22], [-0.36, 10.09, 40.63], [-5.66, 3.97, 38.64], [-8.26, 2.45, 38.75], [-8.27, 5.5, 38.7], [-0.43, 10.01, 37.55], [-8.09, 3.97, 36.0], [-0.01, 7.44, 33.51], [-3.87, 0.87, 48.73], [-6.52, -0.65, 48.73], [-1.21, -0.66, 48.73], [-3.87, -2.19, 46.91], [-5.63, 0.88, 46.26], [-2.09, 0.89, 45.71], [-7.4, 0.89, 43.77], [-4.75, 2.42, 43.77], [-4.75, -0.65, 43.77], [-2.09, 0.89, 41.85], [-3.86, -2.18, 41.22], [-5.62, 0.92, 40.63], [-0.32, 0.86, 38.8], [-3.08, -0.61, 38.65], [-3.05, 2.4, 38.58], [-5.85, 1.07, 36.51], [-1.84, 0.74, 36.2], [-3.49, 9.93, 35.0], [-9.18, -2.19, 48.73], [-1.21, 2.42, 48.73], [-6.52, -3.73, 48.73], [-9.18, -5.26, 46.91], [-0.32, 3.95, 46.26], [-7.4, -2.18, 45.71], [-2.09, 3.96, 43.77], [-10.06, -0.65, 43.77], [-10.06, -3.71, 43.77], [-7.4, -2.17, 41.85], [-9.17, -5.24, 41.22], [-0.33, 3.9, 40.58], [-5.63, -2.12, 38.57], [-8.18, -3.75, 38.65], [-8.19, -0.61, 38.78], [-0.21, 3.94, 37.47], [-7.46, -1.96, 36.07], [-9.25, -4.86, 34.51], [-3.87, 7.0, 48.73], [-6.52, 5.48, 48.73], [-1.21, 5.47, 48.73], [-3.87, 3.94, 46.91], [-5.63, 7.01, 46.26], [-2.09, 7.02, 45.71], [-7.4, 7.02, 43.77], [-4.75, 8.55, 43.77], [-4.75, 5.49, 43.77], [-2.09, 7.02, 41.85], [-3.86, 3.95, 41.22], [-5.65, 7.0, 40.62], [-0.32, 6.98, 38.96], [-3.02, 5.44, 38.73], [-3.1, 8.52, 38.75], [-5.55, 7.03, 36.64], [-1.83, 6.97, 36.52], [-2.59, 3.73, 34.62]], "relaxed_positions_A": [[-9.42, 4.05, 7.27], [-5.88, 2.07, 7.27], [-5.94, 6.13, 7.27], [-7.08, -0.01, 8.01], [-7.08, 4.09, 9.16], [-3.54, 2.05, 9.16], [-7.08, 0.0, 10.31], [-8.28, 2.08, 11.05], [-4.74, 4.05, 11.05], [-8.22, 6.13, 11.05], [-9.42, 4.05, 14.46], [-5.88, 2.08, 14.46], [-5.94, 6.13, 14.46], [-7.08, 0.0, 15.2], [-7.08, 4.09, 16.36], [-3.54, 2.04, 16.36], [-7.08, 0.0, 17.51], [-8.28, 2.08, 18.26], [-4.74, 4.05, 18.26], [-8.22, 6.13, 18.26], [-9.42, 4.05, 21.67], [-5.88, 2.08, 21.67], [-5.94, 6.13, 21.67], [-7.08, 0.0, 22.41], [-7.08, 4.09, 23.56], [-3.54, 2.04, 23.56], [-7.08, 0.0, 24.72], [-8.28, 2.08, 25.46], [-4.74, 4.05, 25.46], [-8.22, 6.13, 25.46], [-9.34, 4.05, 28.44], [-6.2, 1.53, 29.75], [-5.72, 5.94, 28.88], [-6.83, -0.32, 31.44], [-7.29, 4.13, 30.71], [-3.36, 2.02, 30.33], [-6.5, -0.42, 33.88], [-7.65, 2.11, 33.85], [-4.41, 3.93, 32.19], [-6.74, 5.57, 34.29], [-2.34, 4.05, 7.27], [-9.42, -4.06, 7.27], [-9.48, -0.01, 7.27], [-0.0, 12.26, 8.01], [-10.62, -2.04, 9.16], [-7.08, -4.09, 9.16], [-10.62, 6.13, 10.31], [-1.2, 2.08, 11.05], [-8.28, -2.08, 11.05], [-1.14, 6.13, 11.05], [-2.34, 4.05, 14.46], [-9.42, -4.05, 14.46], [-9.48, 0.0, 14.46], [0.0, 0.0, 15.2], [-10.62, -2.04, 16.36], [-7.08, -4.09, 16.36], [0.0, 0.0, 17.51], [-1.2, 2.08, 18.26], [-8.28, -2.08, 18.26], [-1.14, 6.13, 18.26], [-2.34, 4.05, 21.67], [-9.42, -4.05, 21.67], [-9.48, 0.0, 21.67], [0.0, 0.0, 22.41], [-10.62, -2.04, 23.56], [-7.08, -4.09, 23.56], [0.0, 0.0, 24.72], [-1.2, 2.08, 25.46], [-8.28, -2.08, 25.46], [-1.14, 6.13, 25.46], [-2.25, 4.11, 28.58], [-9.37, -4.14, 28.54], [-9.32, -0.09, 30.78], [-10.19, 6.04, 29.79], [-0.1, 3.63, 30.45], [-7.27, 7.7, 30.64], [-8.9, 5.98, 31.88], [-1.01, 1.91, 32.47], [-6.32, -3.25, 33.8], [-9.95, -1.58, 34.5], [-5.88, -2.08, 7.27], [-2.34, 8.2, 7.27], [-2.4, -0.01, 7.27], [-3.54, 6.13, 8.01], [-3.54, 10.22, 9.16], [-10.62, 2.05, 9.16], [-3.54, 6.13, 10.31], [-4.74, 8.21, 11.05], [-1.2, 10.19, 11.05], [-4.68, 0.0, 11.05], [-5.88, -2.08, 14.46], [-2.34, 8.21, 14.46], [-2.4, 0.0, 14.46], [-3.54, 6.13, 15.2], [-3.54, 10.22, 16.36], [-10.62, 2.04, 16.36], [-3.54, 6.13, 17.51], [-4.74, 8.21, 18.26], [-1.2, 10.19, 18.26], [-4.68, 0.0, 18.26], [-5.88, -2.08, 21.67], [-2.34, 8.21, 21.67], [-2.4, 0.0, 21.67], [-3.54, 6.13, 22.41], [-3.54, 10.22, 23.56], [-10.62, 2.04, 23.56], [-3.54, 6.13, 24.72], [-4.74, 8.21, 25.46], [-1.2, 10.19, 25.46], [-4.68, 0.0, 25.46], [-5.87, -2.15, 29.94], [-2.49, 8.26, 28.72], [-2.12, -0.33, 29.29], [-3.36, 6.16, 29.73], [-3.19, 9.9, 31.45], [-0.24, 8.84, 30.49], [-2.49, 5.62, 31.85], [-3.2, 6.9, 34.15], [-0.35, 10.6, 34.47], [-3.94, 0.57, 33.92], [-9.17, 3.93, 48.79], [-1.2, 8.54, 48.8], [-6.5, 2.4, 48.79], [-9.17, 0.87, 46.97], [-0.31, 10.07, 46.33], [-7.39, 3.95, 45.77], [-2.08, 10.08, 43.83], [-10.05, 5.48, 43.84], [-10.05, 2.41, 43.83], [-7.39, 3.95, 41.91], [-9.16, 0.88, 41.28], [-0.33, 10.07, 40.71], [-5.68, 3.98, 38.64], [-8.25, 2.44, 38.79], [-8.26, 5.51, 38.71], [-0.44, 10.0, 37.53], [-8.04, 3.92, 36.03], [-0.07, 7.45, 33.43], [-3.86, 0.87, 48.79], [-6.51, -0.65, 48.8], [-1.19, -0.67, 48.79], [-3.86, -2.2, 46.97], [-5.62, 0.88, 46.33], [-2.08, 0.88, 45.77], [-7.39, 0.89, 43.83], [-4.74, 2.41, 43.84], [-4.74, -0.65, 43.83], [-2.08, 0.89, 41.91], [-3.85, -2.18, 41.28], [-5.62, 0.92, 40.72], [-0.3, 0.85, 38.82], [-3.09, -0.6, 38.71], [-3.09, 2.39, 38.6], [-5.86, 1.05, 36.5], [-1.9, 0.69, 36.23], [-3.51, 9.93, 35.07], [-9.17, -2.2, 48.79], [-1.2, 2.41, 48.8], [-6.5, -3.73, 48.79], [-9.17, -5.26, 46.97], [-0.31, 3.94, 46.33], [-7.39, -2.18, 45.77], [-2.08, 3.95, 43.83], [-10.05, -0.65, 43.84], [-10.05, -3.72, 43.83], [-7.39, -2.18, 41.91], [-9.16, -5.25, 41.28], [-0.31, 3.88, 40.67], [-5.62, -2.1, 38.57], [-8.17, -3.74, 38.7], [-8.16, -0.59, 38.83], [-0.18, 3.95, 37.4], [-7.45, -1.97, 36.1], [-9.29, -4.86, 34.53], [-3.86, 7.0, 48.79], [-6.51, 5.48, 48.8], [-1.19, 5.46, 48.79], [-3.86, 3.94, 46.97], [-5.62, 7.01, 46.33], [-2.08, 7.01, 45.77], [-7.39, 7.02, 43.83], [-4.74, 8.54, 43.84], [-4.74, 5.48, 43.83], [-2.08, 7.02, 41.91], [-3.85, 3.95, 41.28], [-5.68, 6.96, 40.69], [-0.27, 6.97, 38.97], [-3.03, 5.42, 38.77], [-3.11, 8.5, 38.8], [-5.58, 7.11, 36.67], [-1.85, 6.92, 36.57], [-2.55, 3.74, 34.7]], "largest_force_eV_per_A": 0.027}, "notes_on_the_results": {"warnings": ["The Fermi level has reached r²SCAN's own conduction band, whose carriers hold it back, so the barriers are less sure. The edges are read just behind the relaxed atoms.", "The joined cell has rearranged, moving an atom of Te in InSiTe₃ by 3.0 Å and an atom of La in LaMg₂ by 2.7 Å, and another search could end elsewhere.", "The crystals have begun to react or mix, and the values include that. These atoms have lost at least half of their shortest bonds to their own crystal, and are bonded to the other: 2 Te of InSiTe₃ (from Si to Mg), 1 Si of InSiTe₃ (from Te to La), 2 Te of InSiTe₃ (from Si to La) and 1 La of LaMg₂ (from Mg to Te)."]}, "run_times": ["structure search with the learned potential PET-MAD and D3 (192 atoms): 439 s on 16 vCPUs (Intel Xeon).", "r²SCAN+rVV10 potentials and edges of a bulk crystal in our DFT code (10 atoms): 5 s on 16 vCPUs (AMD EPYC).", "HSE06 band edges of a bulk crystal in our DFT code (10 atoms): 15 s on 16 vCPUs (AMD EPYC).", "r²SCAN+rVV10 relaxation of a slab in our DFT code, 5 runs (72 to 192 atoms): 169 to 1,915 s each on 16 vCPUs (Intel Xeon).", "r²SCAN+rVV10 single point of a slab in our DFT code, 2 runs (192 atoms): 467 to 570 s each on 60 vCPUs (Intel Xeon).", "r²SCAN+rVV10 single point of a slab in our DFT code, 3 runs (72 to 120 atoms): 278 to 388 s each on 16 vCPUs (AMD EPYC, Intel Xeon)."]}